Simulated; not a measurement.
{"series": "Core-level shifts of the host's atoms around a guest on a site of Zr next to Ti on a site of Hf in Hf₀.₅Zr₀.₅O₂ in hafnia's polar orthorhombic form, with Hf and Zr in alternate (001) planes", "what_changes": "the guest and the charge, and with them at times the shape or the kind of site", "about": "These values are gathered from the members' own records, and the series may have further members that aren't given here. A pair of members is compared in the methods that have both. The methods disagree on it if two put it in opposite orders, each by more than any stated margin, and it's otherwise too close to tell if one is within that margin. Signs are counted likewise. A percentage is null where the mean size is within the margin. Agreement between methods doesn't show that they're right.", "quantities": [{"quantity": "the O 1s shift of any O that is bonded to H, or else of the defect's own O, or else of the one whose bonds it changes most, or if our count of bonds finds none, of the one within 5.5 Å that has the largest initial-state shift, against its own site in the perfect crystal (or, if it's on none, the mean of the sites), in eV", "methods_and_checks": ["Each is a ΔSCF shift in VASP, with a whole core hole, on r²SCAN's structure in a cell of 144 sites, and is positive for a higher binding energy. A small v is a vacancy. This method missed its lab check: r²SCAN's shifts of hosts' atoms were a mean 56% off those measured for the same bonds at surfaces, at interfaces and in films, mostly too large at charged defects and too small at neutral ones, and its shifts of guests were 89% off. That of Si–H in silicon had the wrong sign, and no metal's line was checked."], "members": [{"member": "Al_Zr–Ti_Hf(-1)", "note": "The O is on or near a site of its own, 1.9 Å from the nearest part of the defect, and has 1 Ti at 1.89 Å, 1 Zr at 2.06 Å and 1 Hf at 2.17 Å.", "r²SCAN": -0.72, "HSE06": -0.75, "PBEsol": -0.7}, {"member": "La_Zr–Ti_Hf(-1)", "note": "The O is on or near a site of its own, 1.9 Å from the nearest part of the defect, and has 1 Ti at 1.85 Å, 1 Zr at 2.11 Å and 1 La at 2.25 Å. Another O's initial-state shift in r²SCAN is the other way, +0.23 eV against this one's -0.12.", "r²SCAN": -0.31, "HSE06": -0.3, "PBEsol": -0.3}], "agreement": {"margin": 0.1, "all methods": {"on_each_member's_sign": {"agree": 2, "disagree": 0}, "on_each_pair's_order": {"agree": 1, "disagree": 0}}, "HSE06 against r²SCAN": {"on_each_member's_sign": {"agree": 2, "disagree": 0}, "on_each_pair's_order": {"agree": 1, "disagree": 0}, "mean_difference": -0.01, "mean_absolute_difference_as_percent_of_the_mean_size": 3.9, "mean_absolute_difference_in_changes_between_members_as_percent_of_their_mean_size": 9.8}, "PBEsol against r²SCAN": {"on_each_member's_sign": {"agree": 2, "disagree": 0}, "on_each_pair's_order": {"agree": 1, "disagree": 0}, "mean_difference": 0.015, "mean_absolute_difference_as_percent_of_the_mean_size": 2.9, "mean_absolute_difference_in_changes_between_members_as_percent_of_their_mean_size": 2.4}}}]}